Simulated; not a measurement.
{"material": "I4/mcm Mo₅Si₃(110) on R-3m MgAl₂Se₄(0001)", "family": "metals on semiconductors and insulators", "design": {"substrate": "MgAl2Se4", "film": "Mo5Si3", "fit": 1}, "method": "One abrupt interface between two stoichiometric slabs in vacuum, at 0 K, with the film strained to the substrate. Indices are on the axes of each space group's standard setting. Each crystal was relaxed beforehand in r²SCAN+rVV10 in VASP. The learned potential PET-MAD ranked its faces and endings, and with D3 chose the arrangement, and but for magnetic metals and some other magnets set the film's thinning and inner displacements and each slab's far face, which DFT holds as they are. r²SCAN+rVV10 in our DFT code (PAW, 480 eV, dipole correction) relaxed up to 6 Å on each side of the interface, and the same atoms of each slab alone, for up to three pairs of endings. The values are those of the pair with the highest work of separation less the cost of its two cuts, which is the potential's less what the bare slabs gain in DFT. Band edges are those of the unstrained bulk crystals in HSE06, plus any spin–orbit shift from r²SCAN in VASP, lined up by the atoms' potentials in each slab's middle, and followed to the interface along any field there.", "check_against_measurements": {"summary": "The barriers were compared with published measurements on 249 pairs, whatever face was measured and with a pair's two barriers related by its measured gap, and were 0.45 eV off for electrons and 0.53 for holes (root mean square), with the largest misses on wide gaps. Their differences between two substrates under one metal beat predicting none, though for electrons only narrowly without the gaps of over 5 eV, but those between two metals on one substrate didn't: they were 0.44 eV off against 0.38, though 70% of those measured at 0.2 eV or more had the right sign. The works were compared with those of 62 pairs, mostly from liquid drops on ceramics or glass and then raised by 28% (the median by which the solid metals' calculated surface energies exceed their liquids' measured surface tensions), and were 0.76 J/m² too high on average, most of all on nitrides, SiC and diamond, and their differences were worse than predicting none (1.04 against 0.54 J/m²). The dipole is unchecked. Where two metals' barriers were calculated to differ by 0.65 eV or more, the measured difference was typically a third of that, so a ranking of metals is the calculation's, and may not hold in real contacts. The 25 electron barriers that were calculated at 0.6 eV or less, with 1.5 eV or more for holes, were 0.5 eV too low on average. About a fifth of the library was added after this comparison: most of its magnets, ordered alloys and semimetals, every crystal of over 24 atoms, and those with Pr, Nd or a noble gas. Eleven electron barriers with those metals, seven of them Cr's, were then 0.77 eV off, or 0.43 without Cr on BN, which was 2.2 eV too low. Three more were stopped unfinished.", "properties": {"electron barrier": {"bar": "missed, with an error in a change of substrate of 0.63 eV, against a bar of 0.40 and 1.31 for predicting no change", "least_change_taken_as_resolved": "0.65 eV"}, "hole barrier": {"bar": "missed, with an error in a change of substrate of 0.80 eV, against a bar of 0.40 and 1.71 for predicting no change", "least_change_taken_as_resolved": "0.8 eV"}}, "failed": {"a barrier's change between two metals on one substrate": "an error of 0.44 eV, against a bar of 0.40 and 0.38 for predicting no change", "work of separation": "an error in a change of 1.04 J/m², against a bar of 0.45 and 0.54 for predicting no change"}}, "known_limit": "Against measurements of liquid metals on crystals with a gap, this method's works of separation did worse than predicting no change. They are those of ideal, clean faces, and can be many times the measured ones, above all on diamond, SiC and nitrides. Our DFT code often warns that a k-mesh, which is shifted off Γ, lacks the crystal's symmetry. For 107 bulk crystals with that warning, the HSE06 gaps were within 0.1 eV of VASP's. Its effect on the slabs is untested.", "warnings": ["Nothing tests how far the two crystals would react in time, or whether this interface could be grown. Other faces, endings or oxygen contents can give very different values."], "substrate": {"formula": "MgAl2Se4", "space_group": "R-3m", "lattice_lengths_A": [3.874, 3.874, 38.571], "face": "(0001)", "cells_in_the_ending": 1, "outer_planes_before_relaxing": "Se, Al at 1.1 Å", "on_the_relaxed_bare_face": "each element's outermost atom lies at a depth of 0.0 Å for Se, 1.1 Å for Al and 4.8 Å for Mg", "hse06_gap_eV": 1.96, "r2scan_rvv10_gap_without_spin_orbit_coupling_eV": 1.75, "spin_orbit_coupling_included": true, "bare_ionisation_energy_eV": 5.38, "bare_electron_affinity_eV": 3.42}, "film": {"formula": "Mo5Si3", "space_group": "I4/mcm", "lattice_lengths_A": [9.634, 9.634, 4.892], "face": "(110)", "cells_in_the_ending": 1, "outer_planes_before_relaxing": "Mo₂Si, Mo₂ at 1.0 Å, Mo₂Si₂ at 2.4 Å", "on_the_relaxed_bare_face": "each element's outermost atom lies at a depth of 0.0 Å for Si and 0.2 Å for Mo", "note": "The lattice lengths are the unstrained crystal's, and the bare levels the strained film's.", "bare_work_function_eV": 4.62}, "fit": "4 cells of Mo₅Si₃(110) on 10 of MgAl₂Se₄(0001), with [1-1-3] along [41-50], in 130.0 Å² and 268 atoms; the film is strained by +2.4% and −4.8% in the plane and +1.1% along its normal", "values": {"electron_barrier_eV": 0.26, "hole_barrier_eV": 1.7, "work_of_separation_J_per_m2": 0.62, "shortest_distance_across_A": 2.69, "interface_dipole_eV": 0.94}, "standard_errors": {}, "definitions": {"electron_barrier_eV": "The substrate's conduction edge less the Fermi level.", "hole_barrier_eV": "The Fermi level less the substrate's valence edge.", "work_of_separation_J_per_m2": "The energy to part the interface into two relaxed slabs, with the film still strained.", "shortest_distance_across_A": "The shortest distance between an atom of the substrate and one of the film.", "interface_dipole_eV": "How far joining raises the film's levels against the substrate's, from where a common vacuum level puts them."}, "search": ["the learned potential PET-MAD, with D3's dispersion, relaxed 30 placings of 3 pairs of endings, and has a work of separation of 0.72 J/m² for this one", "MgAl₂Se₄ ends, before relaxing and in one cell of its face, in Se, Al at 1.1 Å", "Mo₅Si₃ ends, before relaxing and in one cell of its face, in Mo₂Si, Mo₂ at 1.0 Å, Mo₂Si₂ at 2.4 Å"], "other_endings": ["in the same DFT with Mo₅Si₃ ending in Si₂, Mo₂Si at 1.0 Å, Mo₂ at 2.0 Å, which ranks 0.38 J/m² behind: electron barrier 1.00 eV, hole barrier 0.96 eV, dipole +0.43 eV and work of separation 0.25 J/m², with a bare work function of 4.86 eV for Mo₅Si₃ and Si–Se nearest across (its joined cell's furthest atom, of Si, moved 0.14 Å)", "in the same DFT with Mo₅Si₃ ending in Si, Mo₂Si at 1.0 Å, Mo₂ at 2.0 Å (the cut goes through a plane of Si₂, and leaves it partly filled, with Si), which ranks 0.52 J/m² behind: electron barrier 0.69 eV, hole barrier 1.27 eV, dipole +0.80 eV and work of separation 0.27 J/m², with a bare work function of 4.92 eV for Mo₅Si₃ and Si–Al nearest across (its joined cell's furthest atom, of Al, moved 0.59 Å)"], "bonding": "shortest distance across 2.69 Å (Mo–Se, the film's atom first); contacts within 1.17 times their covalent radii and 0.7 Å of both atoms' shortest: Mo–Se 6.2 per nm² at 2.69–3.05 Å", "structure": {"cell_A": [[-1.937, 10.065, 0.0], [-11.622, -6.71, 0.0], [0.0, 0.0, 51.2]], "symbols": "Se Al Se Mg Se Al Se Se Al Se Mg Se Al Se Se Al Se Mg Se Al Se Se Al Se Mg Se Al Se Se Al Se Mg Se Al Se Se Al Se Mg Se Al Se Se Al Se Mg Se Al Se Se Al Se Mg Se Al Se Se Al Se Mg Se Al Se Se Al Se Mg Se Al Se Se Al Se Mg Se Al Se Se Al Se Mg Se Al Se Se Al Se Mg Se Al Se Se Al Se Mg Se Al Se Se Al Se Mg Se Al Se Se Al Se Mg Se Al Se Se Al Se Mg Se Al Se Se Al Se Mg Se Al Se Se Al Se Mg Se Al Se Se Al Se Mg Se Al Se Si Si Mo Mo Si Mo Mo Mo Mo Si Si Mo Mo Si Mo Mo Si Si Mo Mo Si Mo Mo Mo Mo Si Si Mo Mo Si Mo Mo Si Si Mo Mo Si Mo Mo Mo Mo Si Si Mo Mo Si Mo Mo Si Si Mo Mo Si Mo Mo Mo Mo Si Si Mo Mo Si Mo Mo Si Si Mo Mo Si Mo Mo Mo Mo Si Si Mo Mo Si Mo Mo Si Si Mo Mo Si Mo Mo Mo Mo Si Si Mo Mo Si Mo Mo Si Si Mo Mo Si Mo Mo Mo Mo Si Si Mo Mo Si Mo Mo Si Si Mo Mo Si Mo Mo Mo Mo Si Si Mo Mo Si Mo Mo", "substrate_atoms": 140, "positions_from_the_learned_potential_A": [[-7.74, -2.25, 6.76], [-9.68, -1.13, 7.82], [-9.68, -1.12, 10.11], [-7.75, -2.24, 11.54], [-7.75, -0.0, 12.97], [-9.69, -3.36, 15.26], [-7.75, -2.24, 16.31], [-7.75, -0.0, 19.63], [-7.75, -2.24, 20.68], [-7.75, -2.24, 22.97], [-9.69, -3.36, 24.4], [-9.69, -1.15, 25.91], [-9.71, -1.23, 28.2], [-9.79, -3.54, 29.23], [-9.68, 1.1, 6.76], [-11.62, 2.22, 7.82], [-11.62, 2.24, 10.11], [-9.69, 1.12, 11.54], [-9.69, 3.36, 12.97], [-11.62, 0.0, 15.26], [-9.69, 1.12, 16.31], [-9.69, 3.36, 19.63], [-9.69, 1.12, 20.68], [-9.69, 1.12, 22.97], [-11.62, -0.0, 24.4], [-11.6, 2.22, 25.89], [-11.64, 2.21, 28.18], [-11.63, -0.1, 29.23], [-5.81, 7.81, 6.76], [-5.81, -1.13, 7.82], [-5.81, -1.12, 10.11], [-3.87, -2.24, 11.54], [-3.87, -0.0, 12.97], [-5.81, -3.36, 15.26], [-3.87, -2.24, 16.31], [-3.87, -0.0, 19.63], [-3.87, -2.24, 20.68], [-3.87, -2.24, 22.97], [-5.81, -3.36, 24.4], [-5.83, -1.11, 25.79], [-5.8, -1.07, 28.06], [-5.7, -3.2, 29.24], [-5.81, 1.1, 6.76], [-7.75, 2.22, 7.82], [-7.75, 2.24, 10.11], [-5.81, 1.12, 11.54], [-5.81, 3.36, 12.97], [-7.75, 0.0, 15.26], [-5.81, 1.12, 16.31], [-5.81, 3.36, 19.63], [-5.81, 1.12, 20.68], [-5.81, 1.12, 22.97], [-7.75, 0.0, 24.4], [-7.74, 2.23, 25.93], [-7.72, 2.25, 28.22], [-7.78, -0.07, 29.22], [-7.74, 4.46, 6.76], [-9.68, 5.58, 7.82], [-9.68, 5.59, 10.11], [-7.75, 4.47, 11.54], [-5.81, -3.36, 12.97], [-9.69, 3.36, 15.26], [-7.75, 4.47, 16.31], [-5.81, -3.36, 19.63], [-7.75, 4.47, 20.68], [-7.75, 4.47, 22.97], [-9.69, 3.36, 24.4], [-9.66, 5.6, 25.91], [-7.71, -4.45, 28.21], [-9.65, 3.37, 29.24], [-1.93, 1.1, 6.76], [-3.87, 2.22, 7.82], [-3.87, 2.24, 10.11], [-1.94, 1.12, 11.54], [-1.94, 3.36, 12.97], [-3.87, 0.0, 15.26], [-1.94, 1.12, 16.31], [-1.94, 3.36, 19.63], [-1.94, 1.12, 20.68], [-1.94, 1.12, 22.97], [-3.87, 0.0, 24.4], [-3.89, 2.25, 25.79], [-3.9, 2.24, 28.05], [-3.85, 0.02, 29.02], [-3.87, 4.46, 6.76], [-5.81, 5.58, 7.82], [-5.81, 5.59, 10.11], [-3.87, 4.47, 11.54], [-3.87, 6.71, 12.97], [-5.81, 3.36, 15.26], [-3.87, 4.47, 16.31], [-3.87, 6.71, 19.63], [-3.87, 4.47, 20.68], [-3.87, 4.47, 22.97], [-5.81, 3.36, 24.4], [-5.8, 5.61, 25.9], [-5.74, 5.72, 28.18], [-5.76, 3.46, 29.21], [-11.62, 4.46, 6.76], [-11.62, -4.49, 7.82], [-11.62, -4.47, 10.11], [-9.69, -5.59, 11.54], [-9.69, -3.36, 12.97], [-0.0, 0.0, 15.26], [-9.69, -5.59, 16.31], [-9.69, -3.36, 19.63], [-9.69, -5.59, 20.68], [-9.69, -5.59, 22.97], [0.0, 0.0, 24.4], [-11.63, -4.47, 25.78], [-11.67, -4.56, 28.04], [-0.05, -0.02, 29.09], [-11.62, -2.25, 6.76], [-1.93, 5.58, 7.82], [-1.94, 5.59, 10.11], [-11.62, -2.24, 11.54], [-11.62, -0.0, 12.97], [-1.94, 3.36, 15.26], [-11.62, -2.24, 16.31], [-11.62, -0.0, 19.63], [-11.62, -2.24, 20.68], [-11.62, -2.24, 22.97], [-1.94, 3.36, 24.4], [-1.95, 5.57, 25.9], [-1.97, 5.54, 28.19], [-1.98, 3.19, 29.19], [-1.93, 7.81, 6.76], [-3.87, 8.93, 7.82], [-3.87, 8.95, 10.11], [-1.94, 7.83, 11.54], [-0.0, -0.0, 12.97], [-3.87, 6.71, 15.26], [-1.94, 7.83, 16.31], [-0.0, -0.0, 19.63], [-1.94, 7.83, 20.68], [-1.94, 7.83, 22.97], [-3.87, 6.71, 24.4], [-3.87, 8.94, 25.73], [-1.93, -1.06, 27.99], [-3.78, 6.89, 29.21], [-9.88, -0.46, 44.44], [-8.67, 1.64, 44.4], [-6.38, 1.56, 43.33], [-4.19, 0.04, 43.34], [-6.49, -1.3, 43.39], [-4.55, -2.61, 42.38], [-8.44, 0.02, 42.37], [-5.89, -0.26, 40.96], [-4.68, 1.85, 40.96], [-7.2, 2.04, 40.97], [-3.37, -0.45, 40.97], [-8.46, 0.03, 39.58], [-6.46, 7.44, 39.58], [-6.49, -1.3, 38.68], [-4.18, 0.05, 38.56], [-6.38, 1.55, 38.56], [-8.67, 1.64, 37.53], [-9.88, -0.46, 37.54], [-7.6, -0.54, 36.52], [-5.39, -2.05, 36.52], [-5.28, 0.8, 36.44], [-3.31, -0.53, 35.47], [-7.25, 2.12, 35.47], [-4.67, 1.83, 34.14], [-5.88, -0.24, 34.14], [-8.4, -0.08, 34.11], [-4.57, -2.51, 34.11], [-7.25, 2.07, 32.77], [-3.29, -0.48, 32.75], [-5.26, 0.79, 31.79], [-5.42, -2.06, 31.81], [-7.54, -0.64, 31.82], [-7.46, 3.73, 44.44], [-6.25, 5.83, 44.4], [-3.96, 5.75, 43.33], [-1.77, 4.23, 43.34], [-4.07, 2.9, 43.39], [-2.13, 1.58, 42.38], [-6.02, 4.21, 42.37], [-3.47, 3.94, 40.96], [-2.25, 6.04, 40.96], [-4.78, 6.24, 40.97], [-0.95, 3.75, 40.97], [-6.04, 4.23, 39.58], [-2.11, 1.56, 39.58], [-4.07, 2.9, 38.68], [-1.76, 4.24, 38.56], [-3.96, 5.75, 38.56], [-6.25, 5.84, 37.53], [-7.46, 3.74, 37.54], [-5.18, 3.65, 36.52], [-2.97, 2.14, 36.52], [-2.86, 4.99, 36.44], [-0.89, 3.67, 35.48], [-4.83, 6.32, 35.48], [-2.26, 6.04, 34.16], [-3.46, 3.95, 34.16], [-5.98, 4.09, 34.11], [-2.16, 1.68, 34.1], [-4.86, 6.24, 32.77], [-0.86, 3.75, 32.77], [-2.86, 5.0, 31.8], [-2.91, 2.3, 31.8], [-5.14, 3.51, 31.81], [-0.68, 2.05, 44.44], [-11.1, -2.56, 44.4], [-8.8, -2.63, 43.33], [-8.55, 5.91, 43.34], [-10.85, 4.57, 43.39], [-8.91, 3.26, 42.38], [-10.86, -4.18, 42.37], [-8.31, -4.45, 40.96], [-7.1, -2.35, 40.96], [-9.62, -2.15, 40.97], [-7.73, 5.42, 40.97], [-10.88, -4.16, 39.58], [-8.88, 3.24, 39.58], [-10.85, 4.57, 38.68], [-8.54, 5.92, 38.56], [-8.81, -2.64, 38.56], [-11.09, -2.55, 37.53], [-0.68, 2.06, 37.54], [-10.02, -4.73, 36.52], [-9.75, 3.82, 36.52], [-7.7, -3.39, 36.44], [-7.67, 5.34, 35.47], [-9.67, -2.06, 35.47], [-7.09, -2.36, 34.16], [-8.32, -4.43, 34.16], [-10.84, -4.28, 34.12], [-8.94, 3.35, 34.11], [-9.66, -2.08, 32.76], [-7.68, 5.35, 32.76], [-7.7, -3.4, 31.8], [-9.81, 3.93, 31.83], [-10.0, -4.71, 31.82], [-5.04, 7.93, 44.44], [-1.89, -0.04, 44.4], [-13.16, 3.24, 43.33], [-10.97, 1.71, 43.34], [-1.65, 7.09, 43.39], [-11.33, -0.93, 42.38], [-3.59, 8.4, 42.37], [-12.67, 1.42, 40.96], [-11.46, 3.53, 40.96], [-0.42, 0.36, 40.97], [-10.15, 1.23, 40.97], [-3.62, 8.42, 39.58], [-11.31, -0.95, 39.58], [-1.65, 7.09, 38.68], [-10.96, 1.72, 38.56], [-13.16, 3.23, 38.56], [-1.89, -0.04, 37.53], [-5.04, 7.93, 37.54], [-2.75, 7.85, 36.52], [-12.17, -0.37, 36.52], [-12.07, 2.48, 36.43], [-10.1, 1.16, 35.47], [-0.48, 0.45, 35.47], [-11.46, 3.52, 34.14], [-12.67, 1.44, 34.15], [-3.56, 8.31, 34.11], [-11.36, -0.82, 34.12], [-0.48, 0.41, 32.74], [-10.08, 1.22, 32.77], [-12.07, 2.48, 31.79], [-12.2, -0.24, 31.82], [-2.82, 7.69, 31.81]], "relaxed_positions_A": [[-7.74, -2.25, 6.76], [-9.68, -1.13, 7.82], [-9.68, -1.12, 10.11], [-7.75, -2.24, 11.54], [-7.75, 0.0, 12.97], [-9.69, -3.36, 15.26], [-7.75, -2.24, 16.31], [-7.75, 0.0, 19.63], [-7.75, -2.24, 20.68], [-7.75, -2.24, 22.97], [-9.69, -3.36, 24.4], [-9.69, -1.14, 25.89], [-9.72, -1.2, 28.18], [-9.79, -3.49, 29.22], [-9.68, 1.1, 6.76], [-11.62, 2.22, 7.82], [-11.62, 2.24, 10.11], [-9.69, 1.12, 11.54], [-9.69, 3.36, 12.97], [-11.62, 0.0, 15.26], [-9.69, 1.12, 16.31], [-9.69, 3.36, 19.63], [-9.69, 1.12, 20.68], [-9.69, 1.12, 22.97], [-11.62, 0.0, 24.4], [-11.6, 2.22, 25.88], [-11.64, 2.22, 28.17], [-11.64, -0.07, 29.23], [-5.81, 7.81, 6.76], [-5.81, -1.13, 7.82], [-5.81, -1.12, 10.11], [-3.87, -2.24, 11.54], [-3.87, 0.0, 12.97], [-5.81, -3.36, 15.26], [-3.87, -2.24, 16.31], [-3.87, 0.0, 19.63], [-3.87, -2.24, 20.68], [-3.87, -2.24, 22.97], [-5.81, -3.36, 24.4], [-5.83, -1.11, 25.8], [-5.8, -1.08, 28.08], [-5.73, -3.24, 29.23], [-5.81, 1.1, 6.76], [-7.75, 2.22, 7.82], [-7.75, 2.24, 10.11], [-5.81, 1.12, 11.54], [-5.81, 3.36, 12.97], [-7.75, 0.0, 15.26], [-5.81, 1.12, 16.31], [-5.81, 3.36, 19.63], [-5.81, 1.12, 20.68], [-5.81, 1.12, 22.97], [-7.75, 0.0, 24.4], [-7.74, 2.23, 25.9], [-7.73, 2.25, 28.19], [-7.77, -0.05, 29.21], [-7.74, 4.46, 6.76], [-9.68, 5.58, 7.82], [-9.68, 5.59, 10.11], [-7.75, 4.47, 11.54], [-5.81, -3.36, 12.97], [-9.69, 3.36, 15.26], [-7.75, 4.47, 16.31], [-5.81, -3.36, 19.63], [-7.75, 4.47, 20.68], [-7.75, 4.47, 22.97], [-9.69, 3.36, 24.4], [-9.67, 5.6, 25.91], [-7.73, -4.45, 28.21], [-9.66, 3.37, 29.23], [-1.93, 1.1, 6.76], [-3.87, 2.22, 7.82], [-3.87, 2.24, 10.11], [-1.94, 1.12, 11.54], [-1.94, 3.36, 12.97], [-3.87, 0.0, 15.26], [-1.94, 1.12, 16.31], [-1.94, 3.36, 19.63], [-1.94, 1.12, 20.68], [-1.94, 1.12, 22.97], [-3.87, 0.0, 24.4], [-3.89, 2.25, 25.79], [-3.89, 2.24, 28.07], [-3.84, 0.01, 29.04], [-3.87, 4.46, 6.76], [-5.81, 5.58, 7.82], [-5.81, 5.59, 10.11], [-3.87, 4.47, 11.54], [-3.87, 6.71, 12.97], [-5.81, 3.36, 15.26], [-3.87, 4.47, 16.31], [-3.87, 6.71, 19.63], [-3.87, 4.47, 20.68], [-3.87, 4.47, 22.97], [-5.81, 3.36, 24.4], [-5.8, 5.6, 25.86], [-5.77, 5.69, 28.15], [-5.76, 3.44, 29.2], [-11.62, 4.46, 6.76], [-11.62, -4.49, 7.82], [-11.62, -4.47, 10.11], [-9.69, -5.59, 11.54], [-9.69, -3.36, 12.97], [0.0, 0.0, 15.26], [-9.69, -5.59, 16.31], [-9.69, -3.36, 19.63], [-9.69, -5.59, 20.68], [-9.69, -5.59, 22.97], [0.0, 0.0, 24.4], [-11.62, -4.47, 25.76], [-11.67, -4.54, 28.03], [-0.06, -0.01, 29.09], [-11.62, -2.25, 6.76], [-1.93, 5.58, 7.82], [-1.94, 5.59, 10.11], [-11.62, -2.24, 11.54], [-11.62, 0.0, 12.97], [-1.94, 3.36, 15.26], [-11.62, -2.24, 16.31], [-11.62, 0.0, 19.63], [-11.62, -2.24, 20.68], [-11.62, -2.24, 22.97], [-1.94, 3.36, 24.4], [-1.94, 5.58, 25.89], [-1.96, 5.55, 28.18], [-1.96, 3.24, 29.17], [-1.93, 7.81, 6.76], [-3.87, 8.93, 7.82], [-3.87, 8.95, 10.11], [-1.94, 7.83, 11.54], [0.0, 0.0, 12.97], [-3.87, 6.71, 15.26], [-1.94, 7.83, 16.31], [0.0, 0.0, 19.63], [-1.94, 7.83, 20.68], [-1.94, 7.83, 22.97], [-3.87, 6.71, 24.4], [-3.87, 8.94, 25.72], [-1.94, -1.08, 27.98], [-3.82, 6.85, 29.19], [-9.89, -0.46, 44.47], [-8.68, 1.64, 44.44], [-6.39, 1.57, 43.37], [-4.2, 0.04, 43.37], [-6.5, -1.29, 43.42], [-4.56, -2.61, 42.41], [-8.45, 0.02, 42.41], [-5.9, -0.25, 40.99], [-4.69, 1.85, 41.0], [-7.21, 2.05, 41.0], [-3.38, -0.44, 41.0], [-8.47, 0.04, 39.62], [-6.47, 7.44, 39.62], [-6.5, -1.29, 38.71], [-4.19, 0.05, 38.59], [-6.39, 1.56, 38.59], [-8.68, 1.65, 37.57], [-9.89, -0.45, 37.57], [-7.61, -0.53, 36.55], [-5.4, -2.06, 36.56], [-5.3, 0.8, 36.45], [-3.32, -0.52, 35.5], [-7.27, 2.14, 35.48], [-4.66, 1.82, 34.17], [-5.91, -0.22, 34.16], [-8.4, -0.09, 34.13], [-4.57, -2.48, 34.15], [-7.28, 2.09, 32.81], [-3.3, -0.52, 32.75], [-5.26, 0.81, 31.8], [-5.45, -2.03, 31.86], [-7.52, -0.63, 31.84], [-7.47, 3.74, 44.47], [-6.26, 5.84, 44.44], [-3.97, 5.76, 43.37], [-1.78, 4.23, 43.37], [-4.08, 2.9, 43.42], [-2.14, 1.59, 42.41], [-6.03, 4.21, 42.41], [-3.48, 3.94, 40.99], [-2.26, 6.05, 41.0], [-4.79, 6.24, 41.0], [-0.96, 3.75, 41.0], [-6.05, 4.23, 39.62], [-2.11, 1.57, 39.62], [-4.08, 2.9, 38.71], [-1.77, 4.24, 38.59], [-3.97, 5.75, 38.59], [-6.26, 5.84, 37.57], [-7.47, 3.74, 37.57], [-5.19, 3.66, 36.55], [-2.97, 2.15, 36.56], [-2.87, 5.0, 36.45], [-0.9, 3.67, 35.49], [-4.84, 6.33, 35.49], [-2.27, 6.04, 34.17], [-3.48, 3.96, 34.17], [-5.98, 4.1, 34.13], [-2.16, 1.67, 34.15], [-4.87, 6.27, 32.8], [-0.87, 3.73, 32.8], [-2.87, 5.0, 31.81], [-2.95, 2.27, 31.88], [-5.15, 3.52, 31.85], [-0.69, 2.06, 44.47], [-11.11, -2.55, 44.44], [-8.81, -2.63, 43.37], [-8.56, 5.91, 43.37], [-10.86, 4.58, 43.42], [-8.92, 3.26, 42.41], [-10.87, -4.17, 42.41], [-8.32, -4.44, 40.99], [-7.11, -2.34, 41.0], [-9.63, -2.15, 41.0], [-7.74, 5.43, 41.0], [-10.89, -4.15, 39.62], [-8.89, 3.25, 39.62], [-10.86, 4.58, 38.71], [-8.55, 5.92, 38.59], [-8.82, -2.63, 38.59], [-11.1, -2.55, 37.57], [-0.69, 2.07, 37.57], [-10.03, -4.72, 36.56], [-9.75, 3.82, 36.55], [-7.71, -3.39, 36.45], [-7.67, 5.34, 35.48], [-9.69, -2.05, 35.48], [-7.08, -2.37, 34.17], [-8.35, -4.4, 34.17], [-10.85, -4.3, 34.15], [-8.96, 3.38, 34.13], [-9.69, -2.06, 32.8], [-7.68, 5.35, 32.8], [-7.72, -3.38, 31.83], [-9.86, 3.93, 31.85], [-9.98, -4.73, 31.85], [-5.05, 7.93, 44.47], [-1.9, -0.04, 44.44], [-13.17, 3.24, 43.37], [-10.98, 1.72, 43.37], [-1.66, 7.09, 43.42], [-11.34, -0.93, 42.41], [-3.6, 8.41, 42.41], [-12.68, 1.43, 40.99], [-11.47, 3.53, 41.0], [-0.43, 0.37, 41.0], [-10.16, 1.23, 41.0], [-3.63, 8.43, 39.62], [-11.32, -0.95, 39.62], [-1.66, 7.09, 38.71], [-10.97, 1.73, 38.59], [-13.17, 3.24, 38.59], [-1.9, -0.03, 37.57], [-5.05, 7.94, 37.57], [-2.77, 7.86, 36.57], [-12.17, -0.37, 36.55], [-12.07, 2.49, 36.45], [-10.1, 1.15, 35.48], [-0.48, 0.46, 35.5], [-11.46, 3.51, 34.17], [-12.71, 1.47, 34.17], [-3.58, 8.33, 34.15], [-11.39, -0.81, 34.14], [-0.51, 0.46, 32.75], [-10.08, 1.2, 32.81], [-12.11, 2.48, 31.82], [-12.23, -0.23, 31.86], [-2.8, 7.73, 31.87]], "largest_force_eV_per_A": 0.055}, "run_times": ["structure search with the learned potential PET-MAD and D3 (268 atoms): 399 s on 16 vCPUs (AMD EPYC).", "r²SCAN+rVV10 potentials and edges of a bulk crystal in our DFT code (7 atoms): 10 s on 16 vCPUs (AMD EPYC).", "HSE06 band edges of a bulk crystal in our DFT code (7 atoms): 10 s on 16 vCPUs (AMD EPYC).", "r²SCAN+rVV10 relaxation of a slab in our DFT code, 7 runs (128 to 268 atoms): 106 to 1,292 s each on 16 vCPUs (AMD EPYC).", "r²SCAN+rVV10 single point of a slab in our DFT code, 3 runs (268 atoms): 489 to 871 s each on 60 vCPUs (AMD EPYC, Intel Xeon).", "r²SCAN+rVV10 single point of a slab in our DFT code, 4 runs (128 to 140 atoms): 144 to 276 s each on 16 vCPUs (AMD EPYC, Intel Xeon)."]}